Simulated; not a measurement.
{"formula": "Pt3RhTe8", "space_group": "C2/m", "property": "orbital make-up of the electronic states", "method": {"name": "r²SCAN+rVV10, with Löwdin's projections of the states", "program": "our DFT code", "known_error": "In our tests on 61 crystals, our DFT code and VASP agreed within 0.05 eV on a centre and 1 point on a share nine times in ten, but another choice of orbitals often changes a share by 10 to 60% of itself, and typically moves a centre by 0.1 eV, or by 0.3 for an early metal's d and 0.7 for a metal's p."}, "notes": ["Our DFT code projects the states on free atoms' orbitals, made orthogonal by Löwdin's method, and our own script averages over energy, so counts and shares are approximate.", "A shell's centre is the mean energy of the middle 80% of its filled states, over all its element's atoms, and its marks are the means around their 10% and 90% points. Its count includes its share of the bonds, so a formally empty shell has one too.", "Energies are from the Fermi level, and states are counted down to −12 eV, or −17 for Te 5s and Te 5p. A shell may have gaps between its marks, so its centre is a mean and needn't be a level. Weight in a distant band can pull a mark far out, and the centre too.", "Densities of states are of both spins, and are converged to about 5%, except beside narrow peaks and in dips. Those at the Fermi level are averaged over about 0.1 eV, so beside a steep edge they take in its tail.", "The rest of the states lies in shells that aren't named, such as most elements' outer s, or in no orbital, as between the atoms. Most metals' empty p shells aren't projected on, so their neighbours' counts and shares take in part of that weight.", "These states are calculated without spin–orbit coupling, which would split Pt 5d and Te 5p."], "values": {"filled_shells": {"Pt 5d": {"electrons_per_atom": 8.8, "centre_eV": -4.25, "lower_mark_eV": -5.9, "upper_mark_eV": -2.4}, "Rh 4d": {"electrons_per_atom": 8.3, "centre_eV": -2.91, "lower_mark_eV": -5.1, "upper_mark_eV": -1.4}, "Te 5s": {"electrons_per_atom": 1.9, "centre_eV": -11.89, "lower_mark_eV": -13.2, "upper_mark_eV": -6.9}, "Te 5p": {"electrons_per_atom": 4.1, "centre_eV": -3.72, "lower_mark_eV": -6.4, "upper_mark_eV": -1.0}}, "states_at_the_fermi_level_per_eV_per_atom": 0.18, "mean_states_per_eV_per_atom_in_ranges_from_the_fermi_level": {"−1.5 to 0 eV": 0.46, "−0.3 to 0 eV": 0.19, "0 to 0.3 eV": 0.25, "0 to 1.5 eV": 0.47}, "shares_at_the_fermi_level_percent": {"Te 5p": 74, "Pt 5d": 12, "Rh 4d": 5, "Te 5s": 4, "the rest": 5}, "states_at_the_fermi_level_per_eV_per_atom_of_its_element": {"Pt 5d": 0.088, "Rh 4d": 0.12, "Te 5s": 0.011, "Te 5p": 0.2}}, "structure": {"cell": {"a": 10.612, "b": 8.046, "c": 8.759, "beta": 127.3}, "sites": [["Pt", "2a", 0, 0, 0], ["Pt", "4f", 0.25, 0.25, 0.5], ["Rh", "2b", 0, 0.5, 0], ["Te", "4i", 0.2086, 0, 0.6715], ["Te", "4i", 0.2932, 0, 0.3334], ["Te", "8j", 0.0451, 0.2538, 0.836]], "relaxed_in": "r²SCAN+rVV10", "starting_structure": "a guess, made by putting other elements into another crystal's structure, and relaxing or resizing it with learned potentials"}, "ground_state": {"method": "r²SCAN+rVV10", "program": "our DFT code", "energy_above_hull_meV_per_atom": 0, "magnetic_order": "none"}, "notes_on_the_results": {"notes": ["Within 1.5 eV of the Fermi level the density of states, per eV and atom and averaged over about 0.1 eV, is highest (0.85) at the lower end of that range. Within 1.5 eV of the Fermi level it is lowest (0.18) at the Fermi level."]}, "run_times": {"this_property": ["Our DFT code, r²SCAN+rVV10 single point with density of states (12 atoms, 6×6×6 k-mesh, 11×11×11 k-mesh for the density of states): 67 s on 16 vCPUs (AMD EPYC)."]}}